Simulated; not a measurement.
{"formula": "Fr2Sn3Te5", "space_group": "C2/m", "property": "orbital make-up of the electronic states", "method": {"name": "r²SCAN+rVV10, with Löwdin's projections of the states", "program": "our DFT code", "known_error": "In our tests on 61 crystals, our DFT code and VASP agreed within 0.05 eV on a centre and 1 point on a share nine times in ten, but another choice of orbitals often changes a share by 10 to 60% of itself, and typically moves a centre by 0.1 eV, or by 0.3 for an early metal's d and 0.7 for a metal's p."}, "notes": ["Our DFT code projects the states on free atoms' orbitals, made orthogonal by Löwdin's method, and our own script averages over energy, so counts and shares are approximate.", "A shell's centre is the mean energy of the middle 80% of its filled states, over all its element's atoms, and its marks are the means around their 10% and 90% points. Its count includes its share of the bonds, so a formally empty shell has one too.", "Energies are from the valence-band top, and states are counted down to −17 eV. A shell may have gaps between its marks, so its centre is a mean and needn't be a level. Weight in a distant band can pull a mark far out, and the centre too.", "The shares of the highest filled and the lowest empty state are means over any states that are degenerate with them. Those within 0.3 eV can differ, since a flatter band nearby can outweigh that state.", "The rest of the states lies in shells that aren't named, such as most elements' outer s, or in no orbital, as between the atoms. Most metals' empty p shells aren't projected on, so their neighbours' counts and shares take in part of that weight.", "These states are calculated without spin–orbit coupling, which would split Sn 5p and Te 5p.", "The remaining notes are on the crystal's structure and ground state.", "Nearly all the compounds of Fr from which the hull is built are copies of like elements' compounds, so a missing competing phase is likelier than usual."], "caution": "The crystal's structure or ground state is in some doubt; see the notes after the results.", "values": {"filled_shells": {"Sn 5s": {"electrons_per_atom": 1.7, "centre_eV": -6.32, "lower_mark_eV": -10.5, "upper_mark_eV": -0.6}, "Sn 5p": {"electrons_per_atom": 2.0, "centre_eV": null, "lower_mark_eV": null, "upper_mark_eV": -1.4}, "Te 5s": {"electrons_per_atom": 1.8, "centre_eV": -10.78, "lower_mark_eV": -11.7, "upper_mark_eV": -7.1}, "Te 5p": {"electrons_per_atom": 4.5, "centre_eV": -2.05, "lower_mark_eV": -5.0, "upper_mark_eV": -0.6}}, "shares_within_0.3_eV_of_the_valence_band_top_percent": {"Te 5p": 67, "Sn 5s": 21, "Sn 5p": 7, "Te 5s": 1, "the rest": 4}, "shares_within_0.3_eV_of_the_conduction_band_bottom_percent": {"Te 5p": 49, "Sn 5s": 22, "Sn 5p": 18, "Te 5s": 5, "the rest": 7}, "shares_of_the_highest_filled_state_percent": {"Te 5p": 70, "Sn 5s": 22, "Sn 5p": 3, "the rest": 4}, "shares_of_the_lowest_empty_state_percent": {"Te 5p": 41, "Sn 5s": 22, "Sn 5p": 18, "Te 5s": 7, "the rest": 11}}, "structure": {"cell": {"a": 18.057, "b": 4.563, "c": 11.91, "beta": 121.07}, "sites": [["Fr", "4i", 0.1833, 0, 0.749], ["Sn", "2a", 0, 0, 0], ["Sn", "4i", 0.4408, 0, 0.6838], ["Te", "2d", 0, 0.5, 0.5], ["Te", "4i", 0.1551, 0, 0.3001], ["Te", "4i", 0.4064, 0, 0.0664]], "relaxed_in": "r²SCAN+rVV10", "starting_structure": "a guess, made by putting other elements into another crystal's structure, with its cell estimated from like compounds, by learned potentials and a fit to DFT's volumes"}, "ground_state": {"method": "r²SCAN+rVV10", "program": "our DFT code", "energy_above_hull_meV_per_atom": 32, "magnetic_order": "none"}, "notes_on_the_results": {"notes": ["Part of Sn 5p lies far down, among the s bands, which pull its lower mark down to −10.8 eV, and can pull its centre too, which comes out at −3.74 eV, so neither is given as a value.", "The remaining notes are on the crystal's structure and ground state.", "In r²SCAN+rVV10, a gap as narrow as this crystal's is often half the real one, or less."]}, "run_times": {"this_property": ["Our DFT code, r²SCAN+rVV10 single point with density of states (10 atoms, 7×7×7 k-mesh, 13×13×13 k-mesh for the density of states): 4.6 min on 16 vCPUs (Intel Xeon)."]}}